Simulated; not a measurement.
{"material": "Fm-3m ZrB₁₂(100) on 4H SiC(11-20)", "family": "metals on semiconductors and insulators", "design": {"substrate": "SiC 4H", "film": "ZrB12", "fit": 1}, "method": "One abrupt interface between two stoichiometric slabs in vacuum, at 0 K, with the film strained to the substrate. Indices are on the axes of each space group's standard setting. Each crystal was relaxed beforehand in r²SCAN+rVV10 in VASP. The learned potential PET-MAD ranked its faces and endings, and with D3 chose the arrangement, and but for magnetic metals and some other magnets set the film's thinning and inner displacements and each slab's far face, which DFT holds as they are. r²SCAN+rVV10 in our DFT code (PAW, 480 eV, dipole correction) relaxed up to 6 Å on each side of the interface, and the same atoms of each slab alone, for up to three pairs of endings. The values are those of the pair with the highest work of separation less the cost of its two cuts, which is the potential's less what the bare slabs gain in DFT. Band edges are those of the unstrained bulk crystals in HSE06, plus any spin–orbit shift from r²SCAN in VASP, lined up by the atoms' potentials in each slab's middle, and followed to the interface along any field there.", "check_against_measurements": {"summary": "The barriers were compared with published measurements on 249 pairs, whatever face was measured and with a pair's two barriers related by its measured gap, and were 0.45 eV off for electrons and 0.53 for holes (root mean square), with the largest misses on wide gaps. Their differences between two substrates under one metal beat predicting none, though for electrons only narrowly without the gaps of over 5 eV, but those between two metals on one substrate didn't: they were 0.44 eV off against 0.38, though 70% of those measured at 0.2 eV or more had the right sign. The works were compared with those of 62 pairs, mostly from liquid drops on ceramics or glass and then raised by 28% (the median by which the solid metals' calculated surface energies exceed their liquids' measured surface tensions), and were 0.76 J/m² too high on average, most of all on nitrides, SiC and diamond, and their differences were worse than predicting none (1.04 against 0.54 J/m²). The dipole is unchecked. Where two metals' barriers were calculated to differ by 0.65 eV or more, the measured difference was typically a third of that, so a ranking of metals is the calculation's, and may not hold in real contacts. The 25 electron barriers that were calculated at 0.6 eV or less, with 1.5 eV or more for holes, were 0.5 eV too low on average. About a fifth of the library was added after this comparison: most of its magnets, ordered alloys and semimetals, every crystal of over 24 atoms, and those with Pr, Nd or a noble gas. Eleven electron barriers with those metals, seven of them Cr's, were then 0.77 eV off, or 0.43 without Cr on BN, which was 2.2 eV too low. Three more were stopped unfinished.", "properties": {"electron barrier": {"bar": "missed, with an error in a change of substrate of 0.63 eV, against a bar of 0.40 and 1.31 for predicting no change", "least_change_taken_as_resolved": "0.65 eV"}, "hole barrier": {"bar": "missed, with an error in a change of substrate of 0.80 eV, against a bar of 0.40 and 1.71 for predicting no change", "least_change_taken_as_resolved": "0.8 eV"}}, "failed": {"a barrier's change between two metals on one substrate": "an error of 0.44 eV, against a bar of 0.40 and 0.38 for predicting no change", "work of separation": "an error in a change of 1.04 J/m², against a bar of 0.45 and 0.54 for predicting no change"}}, "known_limit": "Against measurements of liquid metals on crystals with a gap, this method's works of separation did worse than predicting no change. They are those of ideal, clean faces, and can be many times the measured ones, above all on diamond, SiC and nitrides.", "warnings": ["Nothing tests how far the two crystals would react in time, or whether this interface could be grown. Other faces, endings or oxygen contents can give very different values."], "substrate": {"formula": "SiC", "space_group": "P6_3mc (4H)", "lattice_lengths_A": [3.074, 3.074, 10.063], "face": "(11-20)", "cells_in_the_ending": 1, "outer_planes_before_relaxing": "Si₄C₄, Si₄C₄ at 1.5 Å", "on_the_relaxed_bare_face": "each element's outermost atom lies at a depth of 0.0 Å for C and 0.2 Å for Si", "hse06_gap_eV": 3.14, "r2scan_rvv10_gap_without_spin_orbit_coupling_eV": 2.57, "spin_orbit_coupling_included": false, "bare_ionisation_energy_eV": 6.57, "bare_electron_affinity_eV": 3.43}, "film": {"formula": "ZrB12", "space_group": "Fm-3m", "lattice_lengths_A": [7.388, 7.388, 7.388], "face": "(100)", "cells_in_the_ending": 1, "outer_planes_before_relaxing": "B₄, B₄ at 1.2 Å, ZrB₄ at 2.4 Å", "on_the_relaxed_bare_face": "each element's outermost atom lies at a depth of 0.0 Å for B and 2.6 Å for Zr", "note": "The lattice lengths are the unstrained crystal's, and the bare levels the strained film's.", "bare_work_function_eV": 4.78}, "fit": "2 cells of ZrB₁₂(100) on 1 of SiC(11-20), with [011] along [1-100], in 53.6 Å² and 174 atoms; the film is strained by +1.9% and −3.7% in the plane and +0.6% along its normal", "values": {"electron_barrier_eV": 1.6, "hole_barrier_eV": 1.55, "work_of_separation_J_per_m2": 3.73, "shortest_distance_across_A": 1.6, "interface_dipole_eV": -0.25}, "standard_errors": {}, "definitions": {"electron_barrier_eV": "The substrate's conduction edge less the Fermi level.", "hole_barrier_eV": "The Fermi level less the substrate's valence edge.", "work_of_separation_J_per_m2": "The energy to part the interface into two relaxed slabs, with the film still strained.", "shortest_distance_across_A": "The shortest distance between an atom of the substrate and one of the film.", "interface_dipole_eV": "How far joining raises the film's levels against the substrate's, from where a common vacuum level puts them."}, "search": ["the learned potential PET-MAD, with D3's dispersion, relaxed 32 placings of 2 pairs of endings, and has a work of separation of 3.85 J/m² for this one", "SiC ends, before relaxing and in one cell of its face, in Si₄C₄, Si₄C₄ at 1.5 Å", "ZrB₁₂ ends, before relaxing and in one cell of its face, in B₄, B₄ at 1.2 Å, ZrB₄ at 2.4 Å"], "other_endings": ["in the same DFT with ZrB₁₂ ending in ZrB₄, B₄ at 1.3 Å, B₄ at 2.4 Å, which ranks 0.69 J/m² behind: electron barrier 2.03 eV, hole barrier 1.12 eV, dipole −1.20 eV and work of separation 3.06 J/m², with a bare work function of 4.26 eV for ZrB₁₂ and B–C nearest across (its joined cell's furthest atom, of B, moved 0.52 Å)"], "bonding": "shortest distance across 1.60 Å (B–C, the film's atom first); contacts within 1.17 times their covalent radii and 0.7 Å of both atoms' shortest: B–C 9.3 per nm² at 1.60–1.80 Å, B–Si 9.3 per nm² at 2.06–2.13 Å", "structure": {"cell_A": [[5.324, 0.0, 0.0], [0.0, 10.063, 0.0], [0.0, 0.0, 43.2]], "symbols": "Si Si Si Si C C C C Si Si Si Si C C C C Si Si Si Si C C C C Si Si Si Si C C C C Si Si Si Si C C C C Si Si Si Si C C C C Si Si Si Si C C C C Si Si Si Si C C C C Si Si Si Si C C C C Si Si Si Si C C C C Si Si Si Si C C C C Si Si Si Si C C C C Zr B B B B B B B B B B B B Zr B B B B B B B B B B B B Zr B B B B B B B B B B B B Zr B B B B B B B B B B B B Zr B B B B B B B B B B B B Zr B B B B B B B B B B B B", "substrate_atoms": 96, "positions_from_the_learned_potential_A": [[2.85, 0.12, 7.61], [2.47, 5.15, 7.61], [1.08, 2.62, 7.63], [4.24, 7.65, 7.64], [2.64, 1.85, 7.36], [2.68, 6.88, 7.37], [0.9, 4.35, 7.45], [4.42, 9.38, 7.45], [0.02, 10.05, 8.88], [5.3, 5.02, 8.88], [3.54, 2.51, 8.86], [1.78, 7.54, 8.86], [5.3, 1.87, 8.9], [0.02, 6.9, 8.9], [3.55, 4.39, 8.9], [1.77, 9.42, 8.9], [2.67, 10.06, 10.47], [2.65, 5.03, 10.47], [0.88, 2.52, 10.47], [4.44, 7.55, 10.47], [2.66, 1.89, 10.44], [2.66, 6.92, 10.44], [0.87, 4.41, 10.45], [4.45, 9.44, 10.46], [0.0, 10.06, 11.99], [5.32, 5.03, 11.99], [3.55, 2.51, 11.98], [1.78, 7.54, 11.98], [5.32, 1.88, 11.99], [0.0, 6.91, 11.99], [3.55, 4.41, 11.99], [1.78, 9.44, 11.99], [2.66, 10.06, 13.53], [2.66, 5.03, 13.53], [0.89, 2.52, 13.53], [4.44, 7.55, 13.53], [2.66, 1.88, 13.53], [2.66, 6.92, 13.53], [0.89, 4.41, 13.53], [4.44, 9.44, 13.53], [0.0, 10.06, 15.06], [0.0, 5.03, 15.06], [3.55, 2.52, 15.06], [1.77, 7.55, 15.06], [0.0, 1.88, 15.06], [0.0, 6.92, 15.06], [3.55, 4.41, 15.06], [1.77, 9.44, 15.06], [2.66, 10.06, 16.6], [2.66, 5.03, 16.6], [0.89, 2.52, 16.6], [4.44, 7.55, 16.6], [2.66, 1.88, 16.6], [2.66, 6.92, 16.6], [0.89, 4.41, 16.6], [4.44, 9.44, 16.6], [0.0, 10.06, 18.14], [0.0, 5.03, 18.14], [3.55, 2.52, 18.14], [1.77, 7.55, 18.14], [0.0, 1.88, 18.14], [0.0, 6.92, 18.14], [3.55, 4.41, 18.14], [1.77, 9.44, 18.14], [2.66, 10.06, 19.67], [2.67, 5.03, 19.68], [0.88, 2.51, 19.67], [4.44, 7.55, 19.67], [2.66, 1.89, 19.67], [2.67, 6.91, 19.67], [0.89, 4.41, 19.67], [4.43, 9.44, 19.67], [5.31, 0.0, 21.21], [0.01, 5.04, 21.21], [3.55, 2.51, 21.2], [1.78, 7.55, 21.21], [5.32, 1.89, 21.2], [0.01, 6.92, 21.19], [3.56, 4.41, 21.23], [1.76, 9.44, 21.2], [2.63, 10.05, 22.75], [2.69, 5.05, 22.77], [0.88, 2.53, 22.75], [4.46, 7.55, 22.72], [2.62, 1.88, 22.72], [2.7, 6.92, 22.74], [0.91, 4.41, 22.73], [4.4, 9.42, 22.73], [5.29, 0.03, 24.25], [0.21, 5.12, 24.32], [3.51, 2.51, 24.22], [1.84, 7.51, 24.3], [5.26, 1.88, 24.13], [0.06, 6.94, 24.21], [3.5, 4.38, 24.39], [1.75, 9.43, 24.28], [3.64, 0.83, 35.38], [4.65, 3.17, 35.8], [2.99, 3.3, 35.52], [0.76, 0.21, 35.63], [0.56, 1.85, 35.84], [1.81, 2.45, 34.62], [5.32, 9.27, 34.5], [1.87, 9.34, 34.66], [0.02, 2.52, 34.34], [2.64, 1.71, 33.3], [4.46, 10.03, 33.23], [2.66, 10.03, 33.3], [4.45, 1.71, 33.17], [0.88, 3.35, 32.0], [1.75, 0.82, 32.01], [0.03, 0.8, 31.97], [3.48, 2.54, 31.98], [3.5, 9.21, 31.99], [4.42, 10.03, 30.73], [2.63, 1.69, 30.73], [4.43, 1.69, 30.73], [2.63, 10.03, 30.73], [5.28, 9.26, 29.47], [1.75, 2.52, 29.54], [5.3, 2.48, 29.53], [1.75, 9.23, 29.55], [3.5, 0.84, 28.5], [4.4, 3.3, 28.26], [2.67, 3.37, 28.25], [0.96, 0.03, 28.28], [0.89, 1.68, 28.25], [1.97, 2.37, 26.99], [5.15, 9.37, 27.16], [1.59, 9.1, 26.93], [0.25, 2.67, 26.85], [3.06, 1.48, 25.96], [4.16, 0.15, 26.03], [2.41, 9.87, 25.64], [4.84, 1.76, 25.66], [3.64, 5.86, 35.38], [4.65, 8.2, 35.8], [2.99, 8.33, 35.52], [0.76, 5.24, 35.63], [0.56, 6.89, 35.84], [1.81, 7.48, 34.62], [5.32, 4.24, 34.5], [1.87, 4.3, 34.66], [0.02, 7.55, 34.34], [2.64, 6.74, 33.3], [4.46, 5.0, 33.23], [2.66, 5.0, 33.3], [4.45, 6.74, 33.17], [0.88, 8.38, 32.0], [1.75, 5.86, 32.01], [0.03, 5.84, 31.97], [3.48, 7.57, 31.98], [3.5, 4.17, 31.99], [4.42, 5.0, 30.73], [2.63, 6.72, 30.73], [4.43, 6.72, 30.73], [2.63, 5.0, 30.73], [5.31, 4.2, 29.52], [1.76, 7.49, 29.5], [5.31, 7.53, 29.57], [1.77, 4.25, 29.48], [3.52, 5.87, 28.5], [4.39, 8.28, 28.29], [2.66, 8.41, 28.28], [0.85, 5.04, 28.2], [0.76, 6.69, 28.24], [1.89, 7.41, 27.07], [5.08, 4.31, 27.0], [1.49, 4.02, 26.73], [0.13, 7.7, 26.88], [2.87, 6.58, 25.89], [3.99, 5.17, 25.84], [2.29, 4.93, 25.47], [4.59, 6.99, 25.57]], "relaxed_positions_A": [[2.85, 0.12, 7.61], [2.47, 5.15, 7.61], [1.08, 2.62, 7.63], [4.24, 7.65, 7.64], [2.64, 1.85, 7.36], [2.68, 6.88, 7.37], [0.9, 4.35, 7.45], [4.42, 9.38, 7.45], [0.02, 10.05, 8.88], [5.3, 5.02, 8.88], [3.54, 2.51, 8.86], [1.78, 7.54, 8.86], [5.3, 1.87, 8.9], [0.02, 6.9, 8.9], [3.55, 4.39, 8.9], [1.77, 9.42, 8.9], [2.67, 10.06, 10.47], [2.65, 5.03, 10.47], [0.88, 2.52, 10.47], [4.44, 7.55, 10.47], [2.66, 1.89, 10.44], [2.66, 6.92, 10.44], [0.87, 4.41, 10.45], [4.45, 9.44, 10.46], [0.0, 10.06, 11.99], [5.32, 5.03, 11.99], [3.55, 2.51, 11.98], [1.78, 7.54, 11.98], [5.32, 1.88, 11.99], [0.0, 6.91, 11.99], [3.55, 4.41, 11.99], [1.78, 9.44, 11.99], [2.66, 10.06, 13.53], [2.66, 5.03, 13.53], [0.89, 2.52, 13.53], [4.44, 7.55, 13.53], [2.66, 1.88, 13.53], [2.66, 6.92, 13.53], [0.89, 4.41, 13.53], [4.44, 9.44, 13.53], [0.0, 10.06, 15.06], [0.0, 5.03, 15.06], [3.55, 2.52, 15.06], [1.77, 7.55, 15.06], [0.0, 1.88, 15.06], [0.0, 6.92, 15.06], [3.55, 4.41, 15.06], [1.77, 9.44, 15.06], [2.66, 10.06, 16.6], [2.66, 5.03, 16.6], [0.89, 2.52, 16.6], [4.44, 7.55, 16.6], [2.66, 1.88, 16.6], [2.66, 6.92, 16.6], [0.89, 4.41, 16.6], [4.44, 9.44, 16.6], [0.0, 10.06, 18.14], [0.0, 5.03, 18.14], [3.55, 2.52, 18.14], [1.77, 7.55, 18.14], [0.0, 1.88, 18.14], [0.0, 6.92, 18.14], [3.55, 4.41, 18.14], [1.77, 9.44, 18.14], [2.66, 10.06, 19.68], [2.66, 5.03, 19.68], [0.88, 2.51, 19.68], [4.44, 7.55, 19.66], [2.66, 1.89, 19.67], [2.67, 6.92, 19.67], [0.89, 4.41, 19.68], [4.43, 9.44, 19.67], [5.31, 0.01, 21.21], [-0.01, 5.04, 21.21], [3.54, 2.51, 21.22], [1.77, 7.55, 21.2], [5.32, 1.9, 21.21], [0.01, 6.92, 21.19], [3.54, 4.41, 21.25], [1.76, 9.44, 21.2], [2.63, 10.05, 22.76], [2.66, 5.07, 22.78], [0.87, 2.52, 22.77], [4.44, 7.58, 22.71], [2.62, 1.88, 22.73], [2.68, 6.92, 22.73], [0.89, 4.41, 22.78], [4.4, 9.43, 22.72], [5.29, 0.02, 24.25], [-0.06, 5.16, 24.19], [3.53, 2.47, 24.24], [1.83, 7.51, 24.3], [5.27, 1.86, 24.14], [0.03, 6.97, 24.18], [3.47, 4.36, 24.42], [1.75, 9.42, 24.3], [3.68, 0.79, 35.42], [4.69, 3.13, 35.84], [3.02, 3.26, 35.57], [0.8, 0.17, 35.68], [0.6, 1.82, 35.88], [1.84, 2.41, 34.66], [5.35, 9.23, 34.55], [1.9, 9.3, 34.7], [0.06, 2.48, 34.38], [2.67, 1.68, 33.34], [4.49, 10.0, 33.27], [2.69, 10.0, 33.35], [4.48, 1.67, 33.21], [0.91, 3.31, 32.04], [1.79, 0.79, 32.05], [0.07, 0.77, 32.01], [3.52, 2.5, 32.02], [3.54, 9.17, 32.04], [4.46, 9.99, 30.77], [2.66, 1.65, 30.77], [4.46, 1.65, 30.77], [2.66, 9.99, 30.77], [5.32, 9.2, 29.54], [1.79, 2.47, 29.58], [5.32, 2.42, 29.54], [1.8, 9.21, 29.56], [3.54, 0.78, 28.47], [4.45, 3.28, 28.3], [2.71, 3.34, 28.29], [0.95, -0.01, 28.31], [0.92, 1.63, 28.29], [1.98, 2.31, 27.03], [5.16, 9.32, 27.17], [1.6, 9.06, 26.96], [0.26, 2.63, 26.89], [3.08, 1.45, 25.98], [4.19, 0.11, 26.02], [2.43, 9.83, 25.68], [4.87, 1.74, 25.7], [3.68, 5.82, 35.42], [4.69, 8.16, 35.84], [3.02, 8.3, 35.57], [0.8, 5.21, 35.68], [0.6, 6.85, 35.88], [1.84, 7.44, 34.66], [5.35, 4.2, 34.55], [1.9, 4.27, 34.7], [0.06, 7.52, 34.38], [2.67, 6.71, 33.34], [4.49, 4.96, 33.27], [2.69, 4.96, 33.35], [4.48, 6.71, 33.21], [0.91, 8.34, 32.04], [1.79, 5.82, 32.05], [0.07, 5.8, 32.01], [3.52, 7.53, 32.02], [3.54, 4.14, 32.04], [4.46, 4.96, 30.77], [2.66, 6.69, 30.77], [4.46, 6.69, 30.77], [2.66, 4.96, 30.77], [5.35, 4.15, 29.58], [1.77, 7.47, 29.57], [5.32, 7.46, 29.59], [1.82, 4.21, 29.52], [3.53, 5.82, 28.5], [4.42, 8.26, 28.33], [2.68, 8.34, 28.32], [0.9, 5.0, 28.24], [0.82, 6.64, 28.29], [1.92, 7.36, 27.11], [5.15, 4.28, 27.04], [1.55, 3.98, 26.77], [0.17, 7.65, 26.92], [2.86, 6.54, 25.89], [4.1, 5.17, 25.9], [2.43, 4.88, 25.6], [4.62, 6.95, 25.61]], "largest_force_eV_per_A": 0.074}, "run_times": ["structure search with the learned potential PET-MAD and D3 (174 atoms): 514 s on 16 vCPUs (AMD EPYC).", "r²SCAN+rVV10 potentials and edges of a bulk crystal in our DFT code (8 atoms): 9 s on 16 vCPUs (AMD EPYC).", "HSE06 band edges of a bulk crystal in our DFT code (8 atoms): 6 s on 16 vCPUs (AMD EPYC).", "r²SCAN+rVV10 relaxation of a slab in our DFT code, 5 runs (78 to 174 atoms): 42 to 506 s each on 16 vCPUs (AMD EPYC, Intel Xeon).", "r²SCAN+rVV10 single point of a slab in our DFT code, 5 runs (78 to 174 atoms): 32 to 193 s each on 16 vCPUs (AMD EPYC, Intel Xeon)."]}